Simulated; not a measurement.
{"formula": "BaNiSi", "space_group": "Pnma", "property": "Bader charges", "method": {"name": "r²SCAN, with Bader's analysis of the density", "program": "our DFT code", "known_error": "In our tests on over 100 crystals, our DFT code's and VASP's mean charges of an element differed by 0.01 e in the median, and by about 0.3 e at most, in perchlorates, where our DFT code's match a calculation with all the electrons."}, "notes": ["A Bader charge is not an oxidation state: in a salt it's usually smaller, and in an alloy it also counts how the atoms share the space.", "Our own script averages the atoms' charges, and gives any maximum of the density on a bond between two like atoms of a non-metal or metalloid to those atoms.", "Electrons between the atoms, as in an electride, count as an atom's unless the density has a maximum there."], "structure": {"cell": {"a": 6.02, "b": 4.107, "c": 11.966}, "sites": [["Ba", "4c", 0.1149, 0.25, 0.1503], ["Ni", "4c", 0.095, 0.25, 0.4579], ["Si", "4c", 0.3786, 0.25, 0.887]], "relaxed_in": "r²SCAN", "starting_structure": "a guess, made by putting other elements into another crystal's structure, and relaxing or resizing it with learned potentials"}, "values": {"mean_charges_e": {"Ba": 1.23, "Ni": -0.7, "Si": -0.53}, "mean_basin_volumes_Å3": {"Ba": 28.6, "Ni": 18.4, "Si": 26.9}}, "ground_state": {"method": "r²SCAN", "program": "our DFT code", "energy_above_hull_meV_per_atom": 13, "magnetic_order": "none"}, "notes_on_the_results": {"notes": ["The remaining notes are on the crystal's structure and ground state.", "The crystal lies 13 meV per atom above another structure of this formula, one from our own calculations in space group C2/m."]}, "run_times": {"this_property": ["Our DFT code, r²SCAN single point with Bader charges (12 atoms, 288 k-points): 57 s on 4 vCPUs (AMD EPYC)."]}}